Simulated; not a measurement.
{"series": "Adsorption of NHx on hydroxylated tetragonal SrTiO₃(001), SrO-ended, with 3.3 OH that bridge two Sr and 3.3 lattice OH per nm²", "what_changes": "the number of H", "about": "These values are gathered from the members' own records, and the series may have further members that aren't given here. A pair of members is compared in the methods that have both. The methods disagree on it if two put it in opposite orders, each by more than any stated margin, and it's otherwise too close to tell if one is within that margin. Signs are counted likewise. A percentage is null where the mean size is within the margin. Agreement between methods doesn't show that they're right.", "quantities": [{"quantity": "adsorption energy, in eV", "methods_and_checks": ["Plane-wave PAW DFT, with one adsorbate in a periodic slab's cell. A learned potential proposed the poses, r²SCAN+rVV10 relaxed the best, and the other functionals took its lowest structure, which they relaxed again on metals and left as it was elsewhere, so another form may be lower in them. Each value is for the lowest structure found in which the adsorbate stays whole, counted from the clean slab and the free adsorbate, and is negative for binding. A member that reacted in every start, or in effect in its lowest structure, is missing. Reactions weren't searched for and no barrier was calculated, so a member with no remark on a lower product may be only metastable too. Members can also differ in their cell, as each one's coverage shows, and unlike surfaces in their slab's thickness and in how fully they're ended."], "members": [{"member": "N", "note": "0.8 per nm²; N bonded to the surface's Ti at 1.98 Å, with 1 Ti–O bond of the slab opened, reaching below the outermost atoms; counted from a metastable form of the clean slab; its class is unchecked against measurements", "r²SCAN+rVV10": -1.79, "rev-vdW-DF2": -2.2, "RPBE-D3": -1.97, "HSE06-D3": -1.83, "ωB97M-V": -1.53}, {"member": "NH2", "note": "0.8 per nm²; N bonded to the surface's Sr at 2.69 Å, hydrogen-bonded; counted from a metastable form of the clean slab; its class is unchecked against measurements", "r²SCAN+rVV10": -0.73, "rev-vdW-DF2": -0.75, "RPBE-D3": -0.7, "HSE06-D3": -0.65, "ωB97M-V": -0.62}, {"member": "NH3", "note": "0.8 per nm²; N bonded to the surface's Sr at 2.75 Å, hydrogen-bonded; counted from a metastable form of the clean slab; its class is unchecked against measurements", "r²SCAN+rVV10": -0.67, "rev-vdW-DF2": -0.59, "RPBE-D3": -0.63, "HSE06-D3": -0.66, "ωB97M-V": -0.67}], "agreement": {"margin": 0.05, "all methods": {"on_each_member's_sign": {"agree": 3, "disagree": 0}, "on_each_pair's_order": {"agree": 2, "disagree": 0, "too_close_to_tell": 1}}, "rev-vdW-DF2 against r²SCAN+rVV10": {"on_each_member's_sign": {"agree": 3, "disagree": 0}, "on_each_pair's_order": {"agree": 3, "disagree": 0}, "mean_difference": -0.117, "mean_absolute_difference_as_percent_of_the_mean_size": 16.0, "mean_absolute_difference_in_changes_between_members_as_percent_of_their_mean_size": 43.8}, "RPBE-D3 against r²SCAN+rVV10": {"on_each_member's_sign": {"agree": 3, "disagree": 0}, "on_each_pair's_order": {"agree": 3, "disagree": 0}, "mean_difference": -0.0367, "mean_absolute_difference_as_percent_of_the_mean_size": 7.8, "mean_absolute_difference_in_changes_between_members_as_percent_of_their_mean_size": 19.6}, "HSE06-D3 against r²SCAN+rVV10": {"on_each_member's_sign": {"agree": 3, "disagree": 0}, "on_each_pair's_order": {"agree": 2, "disagree": 0, "too_close_to_tell": 1}, "mean_difference": 0.0167, "mean_absolute_difference_as_percent_of_the_mean_size": 4.1, "mean_absolute_difference_in_changes_between_members_as_percent_of_their_mean_size": 10.7}, "ωB97M-V against r²SCAN+rVV10": {"on_each_member's_sign": {"agree": 3, "disagree": 0}, "on_each_pair's_order": {"agree": 2, "disagree": 0, "too_close_to_tell": 1}, "mean_difference": 0.123, "mean_absolute_difference_as_percent_of_the_mean_size": 11.6, "mean_absolute_difference_in_changes_between_members_as_percent_of_their_mean_size": 23.2}}}]}